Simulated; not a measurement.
{"series": "Local modes of C_i–C_i in diamond, by charge", "what_changes": "the charge", "about": "These values are gathered from the members' own records, and the series may have further members that aren't given here. A pair of members is compared in the methods that have both. The methods disagree on it if two put it in opposite orders, each by more than any stated margin, and it's otherwise too close to tell if one is within that margin. Signs are counted likewise. A percentage is null where the mean size is within the margin. Agreement between methods doesn't show that they're right.", "quantities": [{"quantity": "the harmonic wavenumber of the highest local vibrational mode of the defect's light atoms and their neighbours, in cm⁻¹", "methods_and_checks": ["Plane-wave PAW DFT in VASP, by finite displacements, in cells of 64 to 224 sites. Each method relaxes the defect itself, on one fixed lattice. A mode counts as local only outside the host's phonon bands, so a defect with none may still vibrate faster than one whose mode lies in a gap between them. Another method's value is for the mode that is highest in r²SCAN, though it may not be that method's own highest. It's r²SCAN's value times their ratio, which may be from a smaller cell or fewer k-points. A small v is a vacancy. For modes of heavier atoms, r²SCAN passed a check against 45 measured lines in semiconductors, with none in an oxide. It found no mode for one. Its harmonic values of the rest were 2.0% off on average and 9% at worst, and its changes between defects in one host were 8% off, with the right sign in 269 of the 270 that were over 3%. HSE06 was about 2% off, and PBEsol and RPBE 3 to 4% too low."], "members": [{"member": "-1", "note": "In r²SCAN it lies 48% above the host's phonon bands. The light atom with the largest share is C (42%), which is nearest to C at 1.28 Å and C at 1.36 Å.", "r²SCAN": 1994.0, "HSE06": 2025.0, "PBEsol": 1950.0, "RPBE": 1961.0}, {"member": "0", "note": "In r²SCAN it lies 47% above the host's phonon bands. The light atom with the largest share is C (46%), which is nearest to C at 1.28 Å and C at 1.34 Å.", "r²SCAN": 1989.0, "HSE06": 2017.0, "PBEsol": 1955.0, "RPBE": 1963.0}, {"member": "+1", "note": "In r²SCAN it lies 46% above the host's phonon bands. The light atom with the largest share is C (31%), which is nearest to C at 1.33 Å and C at 1.33 Å.", "r²SCAN": 1975.0, "HSE06": 1988.0, "PBEsol": 1936.0, "RPBE": 1945.0}], "agreement": {"margin": 10.0, "all methods": {"on_each_member's_sign": {"agree": 3, "disagree": 0}, "on_each_pair's_order": {"agree": 2, "disagree": 0, "too_close_to_tell": 1}}, "HSE06 against r²SCAN": {"on_each_member's_sign": {"agree": 3, "disagree": 0}, "on_each_pair's_order": {"agree": 2, "disagree": 0, "too_close_to_tell": 1}, "mean_difference": 24.0, "mean_absolute_difference_as_percent_of_the_mean_size": 1.2, "mean_absolute_difference_in_changes_between_members_as_percent_of_their_mean_size": 94.7}, "PBEsol against r²SCAN": {"on_each_member's_sign": {"agree": 3, "disagree": 0}, "on_each_pair's_order": {"agree": 2, "disagree": 0, "too_close_to_tell": 1}, "mean_difference": -39.0, "mean_absolute_difference_as_percent_of_the_mean_size": 2.0, "mean_absolute_difference_in_changes_between_members_as_percent_of_their_mean_size": 52.6}, "RPBE against r²SCAN": {"on_each_member's_sign": {"agree": 3, "disagree": 0}, "on_each_pair's_order": {"agree": 2, "disagree": 0, "too_close_to_tell": 1}, "mean_difference": -29.7, "mean_absolute_difference_as_percent_of_the_mean_size": 1.5, "mean_absolute_difference_in_changes_between_members_as_percent_of_their_mean_size": 36.8}}}]}